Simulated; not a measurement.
{"material": "P4/nmm LaSF(001) on F-43m GaSb(100)", "family": "junctions of semiconductors and insulators", "design": {"substrate": "GaSb", "film": "LaSF", "fit": 1}, "method": "One abrupt interface between two stoichiometric slabs in vacuum, at 0 K, with the film strained to the substrate. Indices are on the axes of each space group's standard setting. Each crystal was relaxed beforehand in r²SCAN+rVV10 in VASP. The learned potential PET-MAD ranked its faces and endings, and with D3 chose the arrangement, and but for magnetic metals and some other magnets set the film's thinning and inner displacements and each slab's far face, which DFT holds as they are. r²SCAN+rVV10 in our DFT code (PAW, 480 eV, dipole correction) relaxed up to 6 Å on each side of the interface, and the same atoms of each slab alone, for up to three pairs of endings. The values are those of the pair with the highest work of separation less the cost of its two cuts, which is the potential's less what the bare slabs gain in DFT. Band edges are those of the unstrained bulk crystals in HSE06, plus any spin–orbit shift from r²SCAN in VASP, lined up by the atoms' potentials in each slab's middle, and followed to the interface along any field there.", "check_against_measurements": {"summary": "The valence offsets were compared with published measurements on 103 pairs, whatever face was measured, and the conduction offsets on 40, many of them derived from measured gaps. They were 0.91 and 0.93 eV off (root mean square). Half of the valence offsets were within 0.38 eV, but 19 missed by over 1 eV, and the worst by 3.9 eV. Sorted afterwards, those with a face that is said to be made neutral by a partly filled plane, or with a warning of a field, did no better than predicting no change, and those with a gap of over 6 eV were about 1.2 eV off. The work and the dipole are unchecked. About a fifth of the library was added after this comparison: most of its magnets, ordered alloys and semimetals, every crystal of over 24 atoms, and those with Pr, Nd or a noble gas.", "properties": {"valence offset": {"bar": "missed, with a mean error in a change of 0.92 eV, against a bar of 0.35 and 1.76 for predicting no change", "least_change_taken_as_resolved": "0.95 eV"}, "conduction offset": {"bar": "missed, with a mean error in a change of 0.70 eV, against a bar of 0.35 and 1.42 for predicting no change", "least_change_taken_as_resolved": "0.95 eV"}}}, "known_limit": "Our DFT code often warns that a k-mesh, which is shifted off Γ, lacks the crystal's symmetry. For 107 bulk crystals with that warning, the HSE06 gaps were within 0.1 eV of VASP's. Its effect on the slabs is untested.", "warnings": ["Nothing tests how far the two crystals would react in time, or whether this interface could be grown. Other faces, endings or oxygen contents can give very different values."], "caution": "Some of these results are doubtful; see the notes after them.", "substrate": {"formula": "GaSb", "space_group": "F-43m", "lattice_lengths_A": [6.11, 6.11, 6.11], "face": "(100)", "cells_in_the_ending": 2, "outer_planes_before_relaxing": "Ga, Sb₂ at 1.5 Å", "on_the_relaxed_bare_face": "each element's outermost atom lies at a depth of 0.0 Å for Ga and 0.1 Å for Sb", "hse06_gap_eV": 0.61, "r2scan_rvv10_gap_without_spin_orbit_coupling_eV": 0.49, "spin_orbit_coupling_included": true, "bare_ionisation_energy_eV": 4.34, "bare_electron_affinity_eV": 3.73}, "film": {"formula": "LaSF", "space_group": "P4/nmm", "lattice_lengths_A": [4.039, 4.039, 6.932], "face": "(001)", "cells_in_the_ending": 1, "outer_planes_before_relaxing": "S, La at 0.8 Å, F₂ at 2.4 Å", "on_the_relaxed_bare_face": "each element's outermost atom lies at a depth of 0.0 Å for S, 1.0 Å for La and 2.7 Å for F", "note": "The lattice lengths are the unstrained crystal's, and the bare levels the strained film's.", "hse06_gap_eV": 2.35, "r2scan_rvv10_gap_without_spin_orbit_coupling_eV": 1.82, "spin_orbit_coupling_included": true, "bare_ionisation_energy_eV": 7.11, "bare_electron_affinity_eV": 4.76}, "fit": "5 cells of LaSF(001) on 4 of GaSb(100), with [2-10] along [01-1], in 74.7 Å² and 154 atoms; the film is strained by −4.3% and −4.3% in the plane and +4.7% along its normal", "values": {"valence_offset_eV": -2.38, "conduction_offset_eV": -0.64, "work_of_separation_J_per_m2": 0.34, "shortest_distance_across_A": 2.58, "interface_dipole_eV": 0.39, "alignment": "a broken gap (type III), with the lower conduction edge in LaSF and the higher valence edge in GaSb"}, "standard_errors": {"valence_offset_eV": 0.2, "conduction_offset_eV": 0.2, "interface_dipole_eV": 0.2}, "definitions": {"valence_offset_eV": "The film's valence edge less the substrate's.", "conduction_offset_eV": "The film's conduction edge less the substrate's.", "work_of_separation_J_per_m2": "The energy to part the interface into two relaxed slabs, with the film still strained.", "shortest_distance_across_A": "The shortest distance between an atom of the substrate and one of the film.", "interface_dipole_eV": "How far joining raises the film's levels against the substrate's, from where a common vacuum level puts them.", "standard_errors": "Rough allowances for tied endings, a field in a slab, charge in r²SCAN's bands or a semimetal's gap on the k-mesh. They aren't statistical, and leave out the method's own error."}, "search": ["the learned potential PET-MAD, with D3's dispersion, relaxed 32 placings of 2 pairs of endings, and has a work of separation of 0.45 J/m² for this one", "GaSb(100) is made neutral by a partly filled outer plane, and ends, before relaxing and in 2 cells of its face, in Ga, Sb₂ at 1.5 Å", "LaSF ends, before relaxing and in one cell of its face, in S, La at 0.8 Å, F₂ at 2.4 Å"], "other_endings": ["in the same DFT with GaSb ending in Sb, Ga₂ at 1.5 Å, which ranks 0.28 J/m² behind: valence offset −2.06 eV, conduction offset −0.32 eV, dipole +0.01 eV and work of separation 0.32 J/m², with a bare ionisation energy of 5.03 eV for GaSb and S–Sb nearest across (its joined cell's furthest atom, of Ga, moved 1.04 Å; less sure, for a field in a slab, next to no gap in the joined cell and states deep in a bare slab's gap)"], "bonding": "shortest distance across 2.58 Å (S–Ga, the film's atom first); contacts within 1.17 times their covalent radii and 0.7 Å of both atoms' shortest: S–Ga 2.7 per nm² at 2.58–2.60 Å, La–Sb 2.7 per nm² at 3.93–3.94 Å", "structure": {"cell_A": [[0.0, 8.64, 0.0], [-8.64, 0.0, 0.0], [0.0, 0.0, 60.48]], "symbols": "Ga Sb Sb Ga Ga Sb Sb Ga Ga Sb Sb Ga Ga Sb Sb Ga Ga Sb Sb Ga Ga Sb Sb Ga Ga Sb Sb Ga Ga Sb Sb Ga Ga Sb Sb Ga Ga Sb Sb Ga Ga Sb Sb Ga Ga Sb Sb Ga Ga Sb Sb Ga Ga Sb Sb Ga Ga Sb Sb Ga Ga Sb Sb Ga S La F F La S S La F F La S S La F F La S S La F F La S S La F F La S S La F F La S S La F F La S S La F F La S S La F F La S S La F F La S S La F F La S S La F F La S S La F F La S S La F F La S S La F F La S", "substrate_atoms": 64, "positions_from_the_learned_potential_A": [[-4.31, 4.32, 7.94], [-6.8, 4.32, 8.06], [-1.82, 4.32, 8.05], [-2.16, 6.48, 9.66], [-2.16, 2.16, 9.66], [-8.64, 2.15, 11.23], [-0.0, 6.49, 11.23], [-0.0, 0.0, 12.75], [-0.0, 4.32, 12.75], [-6.48, 4.32, 14.28], [-2.16, 4.32, 14.28], [-6.48, 2.16, 15.81], [-6.48, 6.48, 15.81], [-0.0, 2.16, 17.33], [-0.0, 6.48, 17.33], [-4.32, 4.32, 18.86], [0.0, 4.32, 18.86], [-6.48, 4.32, 20.39], [-2.16, 4.32, 20.39], [-6.48, 2.16, 21.92], [-2.16, 2.16, 21.92], [0.0, 2.16, 23.44], [-0.0, 6.48, 23.44], [-4.32, 4.32, 24.97], [0.0, 4.32, 24.97], [-6.5, 4.33, 26.51], [-2.15, 4.36, 26.46], [-2.15, 6.48, 28.09], [-2.16, 2.16, 27.93], [-0.06, 1.94, 29.54], [-0.01, 6.92, 29.66], [-0.31, 4.43, 30.27], [-8.63, 8.64, 7.94], [-2.48, 0.0, 8.06], [-6.14, 8.64, 8.05], [-6.48, 2.16, 9.66], [-6.48, 6.48, 9.66], [-4.32, 6.47, 11.23], [-4.32, 2.17, 11.23], [-4.32, 4.32, 12.75], [-4.32, 0.0, 12.75], [-2.16, 0.0, 14.28], [-6.48, 0.0, 14.28], [-2.16, 6.48, 15.81], [-2.16, 2.16, 15.81], [-4.32, 6.48, 17.33], [-4.32, 2.16, 17.33], [0.0, 0.0, 18.86], [-4.32, 0.0, 18.86], [-2.16, 8.64, 20.39], [-6.48, 0.0, 20.39], [-2.16, 6.48, 21.92], [-6.48, 6.48, 21.92], [-4.32, 6.48, 23.44], [-4.32, 2.16, 23.44], [0.0, 0.0, 24.97], [-4.32, 0.0, 24.97], [-2.17, 8.61, 26.46], [-6.46, 8.62, 26.51], [-6.48, 2.15, 28.05], [-6.47, 6.47, 28.12], [-4.29, 6.04, 29.66], [-4.27, 2.37, 29.54], [-3.97, 8.52, 30.27], [-0.39, 7.34, 52.54], [-8.16, 1.29, 51.55], [-1.25, 0.43, 49.87], [-7.29, 8.21, 49.87], [-0.39, 7.34, 48.21], [-8.16, 1.3, 47.28], [-0.38, 7.35, 45.17], [-8.16, 1.3, 44.25], [-1.25, 0.44, 42.6], [-7.3, 8.21, 42.6], [-0.39, 7.35, 40.95], [-8.16, 1.3, 40.03], [-0.38, 7.35, 37.92], [-8.17, 1.29, 37.04], [-1.28, 0.4, 35.28], [-7.31, 8.18, 35.36], [-0.35, 7.36, 33.57], [-8.12, 1.3, 32.79], [-5.57, 0.43, 52.54], [-4.71, 3.02, 51.55], [-6.43, 2.16, 49.87], [-3.84, 1.3, 49.87], [-5.57, 0.43, 48.21], [-4.7, 3.03, 47.28], [-5.57, 0.44, 45.17], [-4.71, 3.03, 44.25], [-6.43, 2.16, 42.6], [-3.84, 1.3, 42.6], [-5.57, 0.43, 40.95], [-4.7, 3.03, 40.03], [-5.57, 0.44, 37.92], [-4.69, 3.03, 37.04], [-6.43, 2.16, 35.41], [-3.82, 1.28, 35.34], [-5.61, 0.45, 33.78], [-4.74, 3.03, 32.8], [-7.3, 3.89, 52.54], [-6.44, 6.48, 51.55], [-8.16, 5.61, 49.87], [-5.57, 4.75, 49.87], [-7.3, 3.89, 48.21], [-6.43, 6.48, 47.28], [-7.3, 3.89, 45.17], [-6.43, 6.48, 44.25], [-8.16, 5.62, 42.6], [-5.57, 4.75, 42.6], [-7.3, 3.89, 40.95], [-6.43, 6.48, 40.03], [-7.3, 3.89, 37.92], [-6.43, 6.48, 37.03], [-8.2, 5.62, 35.3], [-5.55, 4.79, 35.36], [-7.26, 3.88, 33.78], [-6.44, 6.48, 32.7], [-3.84, 5.62, 52.54], [-2.98, 8.21, 51.55], [-4.71, 7.34, 49.87], [-2.11, 6.48, 49.87], [-3.84, 5.62, 48.21], [-2.98, 8.21, 47.28], [-3.84, 5.62, 45.17], [-2.98, 8.21, 44.25], [-4.71, 7.35, 42.6], [-2.11, 6.48, 42.6], [-3.84, 5.62, 40.95], [-2.98, 8.21, 40.03], [-3.84, 5.62, 37.92], [-2.97, 8.2, 37.02], [-4.67, 7.34, 35.3], [-2.11, 6.48, 35.18], [-3.88, 5.61, 33.58], [-3.01, 8.3, 32.51], [-2.11, 2.16, 52.54], [-1.25, 4.75, 51.55], [-2.98, 3.89, 49.87], [-0.38, 3.02, 49.87], [-2.12, 2.16, 48.21], [-1.25, 4.76, 47.28], [-2.11, 2.16, 45.17], [-1.25, 4.76, 44.25], [-2.98, 3.89, 42.6], [-0.39, 3.03, 42.6], [-2.11, 2.16, 40.95], [-1.25, 4.76, 40.03], [-2.11, 2.16, 37.92], [-1.25, 4.77, 37.02], [-2.95, 3.92, 35.29], [-0.41, 3.04, 35.34], [-2.11, 2.16, 33.71], [-1.22, 4.67, 32.52]], "relaxed_positions_A": [[-4.31, 4.32, 7.94], [-6.8, 4.32, 8.06], [-1.82, 4.32, 8.05], [-2.16, 6.48, 9.66], [-2.16, 2.16, 9.66], [-8.64, 2.15, 11.23], [-0.0, 6.49, 11.23], [0.0, 0.0, 12.75], [0.0, 4.32, 12.75], [-6.48, 4.32, 14.28], [-2.16, 4.32, 14.28], [-6.48, 2.16, 15.81], [-6.48, 6.48, 15.81], [0.0, 2.16, 17.33], [0.0, 6.48, 17.33], [-4.32, 4.32, 18.86], [0.0, 4.32, 18.86], [-6.48, 4.32, 20.39], [-2.16, 4.32, 20.39], [-6.48, 2.16, 21.92], [-2.16, 2.16, 21.92], [0.0, 2.16, 23.44], [0.0, 6.48, 23.44], [-4.32, 4.32, 24.97], [0.0, 4.32, 24.97], [-6.5, 4.34, 26.52], [-2.15, 4.37, 26.47], [-2.15, 6.48, 28.09], [-2.16, 2.16, 27.9], [-0.07, 1.89, 29.55], [-0.02, 6.95, 29.71], [-0.33, 4.41, 30.17], [-8.63, 8.64, 7.94], [-2.48, 0.0, 8.06], [-6.14, 8.64, 8.05], [-6.48, 2.16, 9.66], [-6.48, 6.48, 9.66], [-4.32, 6.47, 11.23], [-4.32, 2.17, 11.23], [-4.32, 4.32, 12.75], [-4.32, 0.0, 12.75], [-2.16, 0.0, 14.28], [-6.48, 0.0, 14.28], [-2.16, 6.48, 15.81], [-2.16, 2.16, 15.81], [-4.32, 6.48, 17.33], [-4.32, 2.16, 17.33], [0.0, 0.0, 18.86], [-4.32, 0.0, 18.86], [-2.16, 8.64, 20.39], [-6.48, 0.0, 20.39], [-2.16, 6.48, 21.92], [-6.48, 6.48, 21.92], [-4.32, 6.48, 23.44], [-4.32, 2.16, 23.44], [0.0, 0.0, 24.97], [-4.32, 0.0, 24.97], [-2.17, 8.6, 26.47], [-6.46, 8.61, 26.52], [-6.49, 2.15, 28.03], [-6.47, 6.48, 28.14], [-4.28, 6.01, 29.71], [-4.26, 2.43, 29.54], [-3.97, 8.55, 30.17], [-0.39, 7.34, 52.56], [-8.17, 1.29, 51.57], [-1.25, 0.43, 49.89], [-7.29, 8.21, 49.89], [-0.39, 7.34, 48.22], [-8.16, 1.3, 47.3], [-0.39, 7.35, 45.19], [-8.16, 1.3, 44.27], [-1.25, 0.43, 42.62], [-7.3, 8.21, 42.62], [-0.39, 7.35, 40.96], [-8.16, 1.3, 40.05], [-0.39, 7.35, 37.93], [-8.17, 1.29, 37.04], [-1.28, 0.4, 35.32], [-7.31, 8.18, 35.38], [-0.37, 7.35, 33.6], [-8.12, 1.3, 32.86], [-5.57, 0.43, 52.56], [-4.71, 3.02, 51.57], [-6.44, 2.16, 49.89], [-3.84, 1.3, 49.89], [-5.57, 0.43, 48.22], [-4.71, 3.03, 47.3], [-5.57, 0.44, 45.19], [-4.71, 3.03, 44.27], [-6.44, 2.16, 42.62], [-3.84, 1.3, 42.62], [-5.57, 0.43, 40.96], [-4.71, 3.03, 40.05], [-5.57, 0.44, 37.93], [-4.7, 3.04, 37.04], [-6.43, 2.16, 35.43], [-3.82, 1.28, 35.37], [-5.6, 0.44, 33.8], [-4.75, 3.03, 32.86], [-7.3, 3.89, 52.56], [-6.44, 6.48, 51.57], [-8.16, 5.61, 49.89], [-5.57, 4.75, 49.89], [-7.3, 3.89, 48.22], [-6.43, 6.48, 47.3], [-7.3, 3.89, 45.19], [-6.44, 6.48, 44.27], [-8.16, 5.62, 42.62], [-5.57, 4.75, 42.62], [-7.3, 3.89, 40.96], [-6.43, 6.48, 40.05], [-7.3, 3.89, 37.93], [-6.44, 6.48, 37.03], [-8.21, 5.62, 35.33], [-5.56, 4.79, 35.38], [-7.27, 3.89, 33.81], [-6.44, 6.48, 32.75], [-3.84, 5.62, 52.56], [-2.98, 8.2, 51.57], [-4.71, 7.34, 49.89], [-2.11, 6.48, 49.89], [-3.85, 5.62, 48.22], [-2.98, 8.21, 47.3], [-3.84, 5.62, 45.19], [-2.98, 8.21, 44.27], [-4.71, 7.35, 42.62], [-2.12, 6.48, 42.62], [-3.84, 5.62, 40.96], [-2.98, 8.21, 40.05], [-3.84, 5.62, 37.93], [-2.97, 8.2, 37.03], [-4.66, 7.34, 35.33], [-2.12, 6.48, 35.23], [-3.86, 5.62, 33.6], [-3.0, 8.3, 32.56], [-2.12, 2.16, 52.56], [-1.25, 4.75, 51.57], [-2.98, 3.89, 49.89], [-0.38, 3.02, 49.89], [-2.12, 2.16, 48.22], [-1.25, 4.75, 47.3], [-2.11, 2.16, 45.19], [-1.25, 4.75, 44.27], [-2.98, 3.89, 42.62], [-0.39, 3.03, 42.62], [-2.12, 2.16, 40.96], [-1.25, 4.75, 40.05], [-2.11, 2.16, 37.93], [-1.26, 4.77, 37.03], [-2.95, 3.92, 35.33], [-0.41, 3.04, 35.37], [-2.11, 2.16, 33.74], [-1.23, 4.67, 32.57]], "largest_force_eV_per_A": 0.025}, "notes_on_the_results": {"warnings": ["GaSb's bare levels, and so the dipole, are those of its partly filled plane, and may be far from a real surface's. So may the line-up, where the crystals hardly bond.", "In the slab of LaSF, the elements' potentials have shifted from the bulk's by amounts that differ by 0.42 eV, and their mean places its edges.", "In r²SCAN's narrower gaps the two crystals' bands overlap, so charge that passes between them may make the offsets too small.", "Alone, the slab of GaSb has rearranged, moving an atom of Ga by 1.3 Å, much as in the joined cell. Its bare levels are that slab's, and the work is measured against it."]}, "run_times": ["structure search with the learned potential PET-MAD and D3 (154 atoms): 254 s on 16 vCPUs (AMD EPYC).", "r²SCAN+rVV10 potentials and edges of a bulk crystal in our DFT code, 2 runs (2 to 6 atoms): 4 to 9 s each on 16 vCPUs (AMD EPYC, Intel Xeon).", "HSE06 band edges of a bulk crystal in our DFT code, 2 runs (2 to 6 atoms): 8 to 19 s each on 16 vCPUs (AMD EPYC, Intel Xeon).", "r²SCAN+rVV10 relaxation of a slab in our DFT code, 5 runs (64 to 154 atoms): 29 to 427 s each on 16 vCPUs (AMD EPYC, Intel Xeon).", "r²SCAN+rVV10 single point of a slab in our DFT code, 2 runs (154 atoms): 268 to 309 s each on 60 vCPUs (Intel Xeon).", "r²SCAN+rVV10 single point of a slab in our DFT code, 3 runs (64 to 90 atoms): 55 to 85 s each on 16 vCPUs (AMD EPYC)."]}